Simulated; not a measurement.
{"material": "Fdd2 Ag₂O₃(110) on P6₃/mmc InSe(0001)", "family": "junctions of semiconductors and insulators", "design": {"substrate": "InSe", "film": "Ag2O3", "fit": 1}, "method": "One abrupt interface between two stoichiometric slabs in vacuum, at 0 K, with the film strained to the substrate. Indices are on the axes of each space group's standard setting. Each crystal was relaxed beforehand in r²SCAN+rVV10 in VASP. The learned potential PET-MAD ranked its faces and endings, and with D3 chose the arrangement, and but for magnetic metals and some other magnets set the film's thinning and inner displacements and each slab's far face, which DFT holds as they are. r²SCAN+rVV10 in our DFT code (PAW, 480 eV, dipole correction) relaxed up to 6 Å on each side of the interface, and the same atoms of each slab alone, for up to three pairs of endings. The values are those of the pair with the highest work of separation less the cost of its two cuts, which is the potential's less what the bare slabs gain in DFT. Band edges are those of the unstrained bulk crystals in HSE06, plus any spin–orbit shift from r²SCAN in VASP, lined up by the atoms' potentials in each slab's middle, and followed to the interface along any field there.", "check_against_measurements": {"summary": "The valence offsets were compared with published measurements on 103 pairs, whatever face was measured, and the conduction offsets on 40, many of them derived from measured gaps. They were 0.91 and 0.93 eV off (root mean square). Half of the valence offsets were within 0.38 eV, but 19 missed by over 1 eV, and the worst by 3.9 eV. Sorted afterwards, those with a face that is said to be made neutral by a partly filled plane, or with a warning of a field, did no better than predicting no change, and those with a gap of over 6 eV were about 1.2 eV off. The work and the dipole are unchecked. About a fifth of the library was added after this comparison: most of its magnets, ordered alloys and semimetals, every crystal of over 24 atoms, and those with Pr, Nd or a noble gas.", "properties": {"valence offset": {"bar": "missed, with a mean error in a change of 0.92 eV, against a bar of 0.35 and 1.76 for predicting no change", "least_change_taken_as_resolved": "0.95 eV"}, "conduction offset": {"bar": "missed, with a mean error in a change of 0.70 eV, against a bar of 0.35 and 1.42 for predicting no change", "least_change_taken_as_resolved": "0.95 eV"}}}, "known_limit": "Our DFT code often warns that a k-mesh, which is shifted off Γ, lacks the crystal's symmetry. For 107 bulk crystals with that warning, the HSE06 gaps were within 0.1 eV of VASP's. Its effect on the slabs is untested.", "warnings": ["Nothing tests how far the two crystals would react in time, or whether this interface could be grown. Other faces, endings or oxygen contents can give very different values."], "caution": "Some of these results are doubtful; see the notes after them.", "substrate": {"formula": "InSe", "space_group": "P6_3/mmc", "lattice_lengths_A": [4.026, 4.026, 16.911], "face": "(0001)", "cells_in_the_ending": 1, "outer_planes_before_relaxing": "Se, In at 1.3 Å", "on_the_relaxed_bare_face": "each element's outermost atom lies at a depth of 0.0 Å for Se and 1.3 Å for In", "hse06_gap_eV": 1.12, "r2scan_rvv10_gap_without_spin_orbit_coupling_eV": 0.81, "spin_orbit_coupling_included": true, "bare_ionisation_energy_eV": 5.69, "bare_electron_affinity_eV": 4.57}, "film": {"formula": "Ag2O3", "space_group": "Fdd2", "lattice_lengths_A": [10.478, 12.9, 3.621], "face": "(110)", "cells_in_the_ending": 1, "outer_planes_before_relaxing": "O, Ag at 0.7 Å, AgO₂ at 1.4 Å, AgO₂ at 2.7 Å (the cut goes through a plane of O₂, and leaves it partly filled, with O)", "on_the_relaxed_bare_face": "each element's outermost atom lies at a depth of 0.0 Å for O and 0.8 Å for Ag", "note": "The lattice lengths are the unstrained crystal's, and the bare levels the strained film's.", "hse06_gap_eV": 1.7, "r2scan_rvv10_gap_without_spin_orbit_coupling_eV": 0.71, "spin_orbit_coupling_included": true, "bare_ionisation_energy_eV": 8.01, "bare_electron_affinity_eV": 6.31}, "fit": "2 cells of Ag₂O₃(110) on 4 of InSe(0001), with [001] along [1-100], in 56.1 Å² and 168 atoms; the film is strained by −3.1% and −3.7% in the plane and +2.9% along its normal", "values": {"valence_offset_eV": -0.38, "conduction_offset_eV": 0.2, "work_of_separation_J_per_m2": 1.12, "shortest_distance_across_A": 1.75, "interface_dipole_eV": 1.93, "alignment": "straddling (type I), with the lower conduction edge in InSe and the higher valence edge in InSe"}, "standard_errors": {}, "definitions": {"valence_offset_eV": "The film's valence edge less the substrate's.", "conduction_offset_eV": "The film's conduction edge less the substrate's.", "work_of_separation_J_per_m2": "The energy to part the interface into two relaxed slabs, with the film still strained.", "shortest_distance_across_A": "The shortest distance between an atom of the substrate and one of the film.", "interface_dipole_eV": "How far joining raises the film's levels against the substrate's, from where a common vacuum level puts them."}, "search": ["the learned potential PET-MAD, with D3's dispersion, relaxed 32 placings, and has a work of separation of 1.05 J/m² for this one", "InSe ends, before relaxing and in one cell of its face, in Se, In at 1.3 Å", "Ag₂O₃ ends, before relaxing and in one cell of its face, in O, Ag at 0.7 Å, AgO₂ at 1.4 Å, AgO₂ at 2.7 Å (the cut goes through a plane of O₂, and leaves it partly filled, with O)"], "other_endings": [], "bonding": "shortest distance across 1.75 Å (O–Se, the film's atom first); contacts within 1.17 times their covalent radii and 0.7 Å of both atoms' shortest: O–Se 5.3 per nm² at 1.75–1.82 Å, O–In 1.8 per nm² at 2.11 Å, Ag–Se 3.6 per nm² at 2.50–2.51 Å", "structure": {"cell_A": [[0.0, 6.973, 0.0], [-8.051, 0.0, 0.0], [0.0, 0.0, 64.0]], "symbols": "Se In In Se Se In In Se Se In In Se Se In In Se Se In In Se Se In In Se Se In In Se Se In In Se Se In In Se Se In In Se Se In In Se Se In In Se O Ag O Ag O O Ag O Ag O O Ag O Ag O O Ag O Ag O O Ag O Ag O O Ag O Ag O O Ag O Ag O O Ag O Ag O O Ag O Ag O O Ag O Ag O O Ag O Ag O O Ag O Ag O O Ag O Ag O O Ag O Ag O O Ag O Ag O O Ag O Ag O O Ag O Ag O O Ag O Ag O O Ag O Ag O O Ag O Ag O O Ag O Ag O O Ag O Ag O O Ag O Ag O O Ag O Ag O", "substrate_atoms": 48, "positions_from_the_learned_potential_A": [[-4.02, 2.33, 7.46], [-2.01, 1.17, 8.73], [-2.01, 1.16, 11.52], [-4.03, 2.32, 12.79], [-2.01, 1.16, 15.92], [-4.03, 2.32, 17.19], [-4.03, 2.32, 19.98], [-2.01, 1.16, 21.25], [-4.03, 2.32, 24.38], [-2.02, 1.17, 25.56], [-1.99, 1.13, 28.29], [-3.88, 2.34, 29.61], [-6.03, 5.82, 7.46], [-4.02, 4.66, 8.73], [-4.03, 4.65, 11.52], [-6.04, 5.81, 12.79], [-4.03, 4.65, 15.92], [-6.04, 5.81, 17.19], [-6.04, 5.81, 19.98], [-4.03, 4.65, 21.25], [-6.04, 5.81, 24.38], [-4.05, 4.64, 25.62], [-4.39, 4.65, 28.37], [-5.56, 5.77, 30.65], [-8.04, 2.33, 7.46], [-6.03, 1.17, 8.73], [-6.04, 1.16, 11.52], [0.0, 2.32, 12.79], [-6.04, 1.16, 15.92], [0.0, 2.32, 17.19], [0.0, 2.32, 19.98], [-6.04, 1.16, 21.25], [0.0, 2.32, 24.38], [-6.04, 1.15, 25.72], [-5.77, 0.76, 28.6], [-7.92, 2.19, 29.51], [-2.01, 5.82, 7.46], [-8.05, 4.66, 8.73], [0.0, 4.65, 11.52], [-2.01, 5.81, 12.79], [0.0, 4.65, 15.92], [-2.01, 5.81, 17.19], [-2.01, 5.81, 19.98], [0.0, 4.65, 21.25], [-2.01, 5.81, 24.38], [-8.03, 4.66, 25.65], [-7.93, 4.72, 28.49], [-2.2, 5.75, 29.41], [-1.7, 6.71, 56.54], [-1.88, 1.43, 55.64], [-7.67, 1.62, 55.08], [-5.65, 1.39, 54.86], [-3.72, 0.72, 54.85], [-1.9, 2.45, 53.74], [-8.04, 2.93, 53.62], [-6.08, 6.78, 53.47], [-3.1, 0.36, 52.95], [-4.42, 1.63, 52.22], [-0.31, 0.72, 52.14], [-5.69, 0.32, 51.52], [-2.67, 6.83, 50.97], [-0.73, 2.94, 50.69], [-6.87, 2.41, 50.62], [-5.09, 0.67, 49.58], [-3.16, 1.17, 49.5], [-1.23, 1.58, 49.26], [-6.24, 2.1, 48.71], [-7.56, 6.84, 48.0], [-3.53, 2.41, 48.01], [-0.82, 2.06, 47.32], [-5.87, 1.58, 46.77], [-3.93, 1.2, 46.51], [-2.02, 0.67, 46.44], [-0.24, 2.41, 45.4], [-6.36, 2.91, 45.31], [-4.43, 6.81, 45.08], [-1.39, 0.36, 44.53], [-2.71, 1.61, 43.82], [-6.73, 0.67, 43.83], [-4.02, 0.31, 43.13], [-1.02, 6.81, 42.59], [-7.13, 2.94, 42.33], [-5.22, 2.41, 42.25], [-3.44, 0.67, 41.22], [-1.51, 1.17, 41.13], [-7.63, 1.58, 40.89], [-4.59, 2.1, 40.35], [-5.91, 6.84, 39.64], [-1.88, 2.41, 39.64], [-7.22, 2.06, 38.95], [-4.22, 1.58, 38.41], [-2.28, 1.2, 38.14], [-0.37, 0.67, 38.07], [-6.63, 2.4, 37.05], [-4.71, 2.95, 36.97], [-2.77, 6.83, 36.69], [-7.78, 0.32, 36.15], [-1.0, 1.64, 35.47], [-5.14, 0.66, 35.5], [-2.32, 0.38, 34.75], [-7.37, 6.78, 34.16], [-5.45, 2.86, 34.05], [-3.53, 2.4, 33.99], [-1.64, 0.65, 32.86], [-7.78, 1.19, 32.74], [-5.84, 1.6, 32.52], [-2.98, 2.27, 31.9], [-0.25, 2.47, 31.19], [-1.7, 3.22, 56.54], [-1.88, 4.92, 55.64], [-7.67, 5.11, 55.08], [-5.65, 4.88, 54.86], [-3.72, 4.21, 54.85], [-1.9, 5.94, 53.74], [-8.04, 6.42, 53.62], [-6.08, 3.29, 53.47], [-3.1, 3.85, 52.95], [-4.42, 5.12, 52.22], [-0.31, 4.2, 52.14], [-5.69, 3.81, 51.52], [-2.67, 3.34, 50.97], [-0.73, 6.43, 50.69], [-6.87, 5.9, 50.62], [-5.09, 4.15, 49.58], [-3.16, 4.66, 49.5], [-1.23, 5.06, 49.26], [-6.24, 5.59, 48.71], [-7.56, 3.36, 48.0], [-3.53, 5.9, 48.01], [-0.82, 5.54, 47.32], [-5.87, 5.07, 46.77], [-3.93, 4.69, 46.51], [-2.02, 4.15, 46.44], [-0.24, 5.9, 45.4], [-6.36, 6.4, 45.31], [-4.43, 3.32, 45.08], [-1.39, 3.85, 44.53], [-2.71, 5.1, 43.82], [-6.73, 4.15, 43.83], [-4.02, 3.8, 43.13], [-1.02, 3.32, 42.59], [-7.13, 6.43, 42.33], [-5.22, 5.9, 42.25], [-3.44, 4.15, 41.22], [-1.51, 4.66, 41.13], [-7.63, 5.06, 40.89], [-4.59, 5.59, 40.35], [-5.91, 3.36, 39.64], [-1.88, 5.9, 39.64], [-7.22, 5.54, 38.95], [-4.22, 5.07, 38.41], [-2.28, 4.69, 38.14], [-0.37, 4.15, 38.07], [-6.63, 5.87, 37.05], [-4.71, 6.42, 36.97], [-2.77, 3.35, 36.71], [-7.8, 3.81, 36.14], [-1.02, 5.12, 35.41], [-5.1, 4.18, 35.49], [-2.38, 3.85, 34.75], [-7.37, 3.32, 34.22], [-5.4, 6.42, 33.98], [-3.5, 5.99, 33.86], [-1.82, 4.06, 32.84], [-7.92, 4.67, 32.64], [-5.82, 5.2, 32.34], [-2.73, 5.86, 31.83], [-7.32, 5.5, 30.34]], "relaxed_positions_A": [[-4.02, 2.33, 7.46], [-2.01, 1.17, 8.73], [-2.01, 1.16, 11.52], [-4.03, 2.32, 12.79], [-2.01, 1.16, 15.92], [-4.03, 2.32, 17.19], [-4.03, 2.32, 19.98], [-2.01, 1.16, 21.25], [-4.03, 2.32, 24.38], [-2.01, 1.17, 25.57], [-2.04, 1.14, 28.3], [-3.97, 2.31, 29.58], [-6.03, 5.82, 7.46], [-4.02, 4.66, 8.73], [-4.03, 4.65, 11.52], [-6.04, 5.81, 12.79], [-4.03, 4.65, 15.92], [-6.04, 5.81, 17.19], [-6.04, 5.81, 19.98], [-4.03, 4.65, 21.25], [-6.04, 5.81, 24.38], [-4.04, 4.64, 25.63], [-4.44, 4.65, 28.38], [-5.58, 5.71, 30.74], [-8.04, 2.33, 7.46], [-6.03, 1.17, 8.73], [-6.04, 1.16, 11.52], [0.0, 2.32, 12.79], [-6.04, 1.16, 15.92], [0.0, 2.32, 17.19], [0.0, 2.32, 19.98], [-6.04, 1.16, 21.25], [0.0, 2.32, 24.38], [-6.04, 1.17, 25.73], [-5.78, 0.6, 28.57], [-7.91, 2.16, 29.48], [-2.01, 5.82, 7.46], [-8.05, 4.66, 8.73], [0.0, 4.65, 11.52], [-2.01, 5.81, 12.79], [0.0, 4.65, 15.92], [-2.01, 5.81, 17.19], [-2.01, 5.81, 19.98], [0.0, 4.65, 21.25], [-2.01, 5.81, 24.38], [-8.02, 4.67, 25.66], [-7.97, 4.74, 28.54], [-2.25, 5.74, 29.43], [-1.67, 6.73, 56.55], [-1.85, 1.46, 55.65], [-7.64, 1.65, 55.09], [-5.62, 1.42, 54.86], [-3.69, 0.75, 54.85], [-1.87, 2.48, 53.74], [-8.01, 2.96, 53.63], [-6.05, 6.8, 53.48], [-3.07, 0.39, 52.95], [-4.39, 1.66, 52.23], [-0.28, 0.74, 52.14], [-5.66, 0.35, 51.52], [-2.64, 6.85, 50.98], [-0.7, 2.97, 50.7], [-6.84, 2.44, 50.63], [-5.07, 0.69, 49.59], [-3.13, 1.2, 49.5], [-1.2, 1.6, 49.27], [-6.21, 2.13, 48.72], [-7.53, 6.87, 48.01], [-3.5, 2.44, 48.02], [-0.79, 2.08, 47.32], [-5.84, 1.61, 46.78], [-3.9, 1.23, 46.52], [-1.99, 0.69, 46.44], [-0.21, 2.44, 45.41], [-6.33, 2.94, 45.32], [-4.4, 6.83, 45.08], [-1.36, 0.39, 44.54], [-2.68, 1.64, 43.83], [-6.7, 0.69, 43.83], [-3.99, 0.34, 43.14], [-0.99, 6.84, 42.59], [-7.1, 2.97, 42.33], [-5.19, 2.44, 42.26], [-3.41, 0.69, 41.23], [-1.48, 1.2, 41.14], [-7.6, 1.6, 40.9], [-4.56, 2.13, 40.35], [-5.88, 6.87, 39.65], [-1.85, 2.44, 39.65], [-7.19, 2.08, 38.96], [-4.19, 1.61, 38.41], [-2.25, 1.23, 38.15], [-0.34, 0.69, 38.08], [-6.6, 2.43, 37.06], [-4.68, 2.95, 36.96], [-2.75, 6.88, 36.69], [-7.77, 0.33, 36.17], [-0.99, 1.61, 35.44], [-5.1, 0.66, 35.5], [-2.3, 0.34, 34.74], [-7.35, 6.79, 34.18], [-5.46, 2.85, 34.01], [-3.55, 2.44, 33.92], [-1.64, 0.58, 32.84], [-7.78, 1.13, 32.72], [-5.87, 1.63, 32.47], [-2.91, 2.25, 31.86], [-0.36, 2.34, 31.14], [-1.67, 3.25, 56.55], [-1.85, 4.94, 55.65], [-7.64, 5.13, 55.09], [-5.62, 4.9, 54.86], [-3.69, 4.24, 54.85], [-1.87, 5.97, 53.74], [-8.01, 6.44, 53.63], [-6.05, 3.32, 53.48], [-3.07, 3.88, 52.95], [-4.39, 5.14, 52.23], [-0.28, 4.23, 52.14], [-5.66, 3.83, 51.52], [-2.64, 3.37, 50.98], [-0.7, 6.46, 50.7], [-6.84, 5.92, 50.63], [-5.07, 4.18, 49.59], [-3.13, 4.68, 49.5], [-1.2, 5.09, 49.27], [-6.21, 5.61, 48.72], [-7.53, 3.38, 48.01], [-3.5, 5.92, 48.02], [-0.79, 5.57, 47.32], [-5.84, 5.09, 46.78], [-3.9, 4.71, 46.52], [-1.99, 4.18, 46.44], [-0.21, 5.92, 45.41], [-6.33, 6.42, 45.32], [-4.4, 3.35, 45.08], [-1.36, 3.87, 44.54], [-2.68, 5.13, 43.83], [-6.7, 4.18, 43.83], [-3.99, 3.83, 43.14], [-0.99, 3.35, 42.59], [-7.1, 6.46, 42.33], [-5.19, 5.92, 42.26], [-3.41, 4.18, 41.23], [-1.48, 4.68, 41.14], [-7.6, 5.09, 40.9], [-4.56, 5.61, 40.35], [-5.88, 3.38, 39.65], [-1.85, 5.92, 39.65], [-7.19, 5.57, 38.96], [-4.19, 5.09, 38.41], [-2.25, 4.71, 38.15], [-0.34, 4.18, 38.08], [-6.59, 5.91, 37.06], [-4.67, 6.43, 36.97], [-2.75, 3.39, 36.7], [-7.79, 3.82, 36.16], [-1.01, 5.09, 35.4], [-5.1, 4.14, 35.46], [-2.35, 3.81, 34.75], [-7.39, 3.27, 34.22], [-5.41, 6.41, 34.01], [-3.51, 5.97, 33.89], [-1.74, 4.03, 32.83], [-7.88, 4.59, 32.69], [-5.85, 5.11, 32.42], [-2.84, 5.81, 31.86], [-7.36, 5.44, 30.44]], "largest_force_eV_per_A": 0.079}, "notes_on_the_results": {"warnings": ["Alone, the slab of Ag₂O₃ carries a field, by which its bare levels were moved 0.12 eV.", "Alone, the slab of Ag₂O₃ has states deep in its gap, as a face that isn't fully reconstructed does. Its bare levels, the dipole and the work may therefore be far from a real surface's, and so may the line-up where the crystals hardly bond.", "The joined cell has next to no gap in r²SCAN, so the offsets depend on how the states there are filled.", "The joined cell has rearranged, moving an atom of O in Ag₂O₃ by 1.3 Å, and another search could end elsewhere."]}, "run_times": ["structure search with the learned potential PET-MAD and D3 (168 atoms): 305 s on 16 vCPUs (AMD EPYC).", "r²SCAN+rVV10 potentials and edges of a bulk crystal in our DFT code, 2 runs (8 to 10 atoms): 8 to 10 s each on 16 vCPUs (Intel Xeon).", "HSE06 band edges of a bulk crystal in our DFT code, 2 runs (8 to 10 atoms): 14 to 29 s each on 16 vCPUs (Intel Xeon).", "r²SCAN+rVV10 relaxation of a slab in our DFT code, 3 runs (48 to 168 atoms): 65 to 991 s each on 16 vCPUs (Intel Xeon).", "r²SCAN+rVV10 single point of a slab in our DFT code, 3 runs (48 to 168 atoms): 68 to 747 s each on 16 vCPUs (Intel Xeon)."]}